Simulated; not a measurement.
{"formula": "Zr5BiAs2", "space_group": "I4/mcm", "property": "orbital make-up of the electronic states", "method": {"name": "r²SCAN, with Löwdin's projections of the states", "program": "our DFT code", "known_error": "In our tests on 61 crystals, our DFT code and VASP agreed within 0.05 eV on a centre and 1 point on a share nine times in ten, but another choice of orbitals often changes a share by 10 to 60% of itself, and typically moves a centre by 0.1 eV, or by 0.3 for an early metal's d and 0.7 for a metal's p."}, "notes": ["Our DFT code projects the states on free atoms' orbitals, made orthogonal by Löwdin's method, and our own script averages over energy, so counts and shares are approximate.", "A shell's centre is the mean energy of the middle 80% of its filled states, over all its element's atoms, and its marks are the means around their 10% and 90% points. Its count includes its share of the bonds, so a formally empty shell has one too.", "Energies are from the Fermi level, and states are counted down to −17 eV. A shell may have gaps between its marks, so its centre is a mean and needn't be a level. Weight in a distant band can pull a mark far out, and the centre too.", "Densities of states are of both spins, and are converged to about 5%, except beside narrow peaks and in dips. Those at the Fermi level are averaged over about 0.1 eV, so beside a steep edge they take in its tail.", "The rest of the states lies in shells that aren't named, such as most elements' outer s, or in no orbital, as between the atoms. Most metals' empty p shells aren't projected on, so their neighbours' counts and shares take in part of that weight.", "These states are calculated without spin–orbit coupling, which would split Bi 6p."], "values": {"filled_shells": {"Zr 4d": {"electrons_per_atom": 3.2, "centre_eV": -1.87, "lower_mark_eV": -5.9, "upper_mark_eV": -0.3}, "Bi 6s": {"electrons_per_atom": 1.5, "centre_eV": -11.81, "lower_mark_eV": -12.0, "upper_mark_eV": -10.9}, "Bi 6p": {"electrons_per_atom": 3.6, "centre_eV": -3.53, "lower_mark_eV": -5.1, "upper_mark_eV": -2.5}, "As 4s": {"electrons_per_atom": 1.5, "centre_eV": -11.84, "lower_mark_eV": -12.7, "upper_mark_eV": -9.8}, "As 4p": {"electrons_per_atom": 3.6, "centre_eV": -4.04, "lower_mark_eV": -5.6, "upper_mark_eV": -2.2}}, "states_at_the_fermi_level_per_eV_per_atom": 0.49, "mean_states_per_eV_per_atom_in_ranges_from_the_fermi_level": {"−1.5 to 0 eV": 0.89, "−0.3 to 0 eV": 0.64, "0 to 0.3 eV": 0.45, "0 to 1.5 eV": 0.49}, "shares_at_the_fermi_level_percent": {"Zr 4d": 87, "As 4p": 4, "Bi 6p": 1, "the rest": 7}, "states_at_the_fermi_level_per_eV_per_atom_of_its_element": {"Zr 4d": 0.68, "Bi 6s": 0.009, "Bi 6p": 0.053, "As 4s": 0.008, "As 4p": 0.083}}, "structure": {"cell": {"a": 7.206, "c": 12.831}, "sites": [["Zr", "4c", 0, 0, 0], ["Zr", "16l", 0.1543, 0.6543, 0.1436], ["Bi", "4a", 0, 0, 0.25], ["As", "8h", 0.3538, 0.8538, 0]], "relaxed_in": "r²SCAN", "starting_structure": "a guess, made by putting other elements into another crystal's structure, and relaxing or resizing it with learned potentials"}, "ground_state": {"method": "r²SCAN", "program": "our DFT code", "energy_above_hull_meV_per_atom": 0, "magnetic_order": "none"}, "notes_on_the_results": {"notes": ["Within 1.5 eV of the Fermi level the density of states, per eV and atom and averaged over about 0.1 eV, is highest (1.63) at −0.90 eV. It stays above half of that from −1.13 to −0.33 eV. Within 1.5 eV of the Fermi level it is lowest (0.29) at the lower end of that range."]}, "run_times": {"this_property": ["Our DFT code, r²SCAN single point with density of states (16 atoms, 6×6×6 k-mesh, 11×11×11 k-mesh for the density of states): 35 s on 16 vCPUs (AMD EPYC)."]}}